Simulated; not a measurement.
{"property": "energy of slip along a plane", "host": "AuSn", "host_structure": "NiAs-type", "slip": "slip by 1/3[2 -1 -1 0] on (0 1 -1 1)", "series": ["The slip by 1/3[2 -1 -1 0] on (0 1 -1 1) in NiAs-type crystals", "Slip in NiAs-type AuSn"], "definition": "It's the generalised stacking-fault energy: the excess over the perfect crystal, for each unit of area, as the crystal above a plane slips on that below. Its highest value is the unstable fault energy, and isn't a dislocation's Peierls barrier. On the straight path the atoms and the cell relax only along the normal. Its second half mirrors its first. On the free path they also relax sideways, at right angles to the vector. No atom relaxes along the vector, and the plane keeps its smallest cell, so a lower route may exist. This slip was chosen for its wide gap and short vector, and needn't be one that the crystal uses. Where the plane has unlike gaps between its layers of atoms, the curve is for one of them, which the structure shows.", "method": "r²SCAN, with plane waves and PAW, in a leaning periodic cell of 28 atoms with no vacuum, and one slip plane in its 22 Å. The learned potential PET-MAD mapped 165 shifts, up to 1.5 Å to either side of the straight path, in each of 2 gaps between atomic planes, and chose the gap. Its lowest route gave the free path's starts. The plane waves faded out smoothly about a cutoff of 420 eV, with Gaussian smearing of 0.2 eV, and energies are taken to zero width. It was relaxed on 8×5×1 k-points, and its energy is on 13×8×2 (generalised). The DFT code's search for lower electronic states ran on each final structure, and included magnetic ones. PBEsol, RPBE and LDA repeated the highest points as single points on r²SCAN's structures, at 330, 330 and 330 eV. The structures were scaled by 0.993 for PBEsol, 1.023 for RPBE and 0.985 for LDA, which brings the pure host to that functional's own volume. There is no spin–orbit coupling, and no vibration or temperature. Neighbours are listed out to 3.47 Å, or to 1.22 times the nearest one's distance if that is more.", "known_errors": "The energy of slip hasn't been checked against measurements. Cells half as long again moved six curves' tops by 0.3% on average. A search on a wider grid, with about four times the points, found no lower unbroken path for any of 20 curves drawn at random.", "geometry_r2SCAN": {"vector_in_the_printed_cells_ang": [-4.354, 0.0, 0.0], "its_length_ang": 4.354, "gap_between_the_atomic_planes_ang": 1.304}, "straight_path": {"highest_energy_mJ_per_m2": {"r2SCAN": 681, "PBEsol": 772, "RPBE": 521, "LDA": 835}, "agreement": "The methods agree on the sign. They span 314, or 45% of their mean size.", "its_share_of_the_vector": 0.5, "steepest_slope_r2SCAN_GPa": 5.45, "curve_r2SCAN": {"share_of_the_vector": [0.062, 0.125, 0.188, 0.25, 0.312, 0.375, 0.438, 0.5], "energy_mJ_per_m2": [40.2, 130, 253, 399, 534, 624, 668, 681], "restoring_stress_GPa": [2.57, 3.93, 5.0, 5.34, 4.27, 2.38, 1.0, 0.0], "expansion_along_the_normal_ang": [0.03, 0.08, 0.15, 0.21, 0.31, 0.42, 0.5, 0.52], "shortest_distance_across_the_plane_ang": ["Sn–Au 2.73", "Sn–Au 2.67", "Sn–Au 2.64", "Sn–Au 2.62", "Sn–Au 2.62", "Sn–Au 2.63", "Sn–Au 2.64", "Sn–Au 2.64"]}, "at_the_highest_point_r2SCAN": {"on_the_coarser_mesh_mJ_per_m2": 672, "nearest_inequivalent_atoms": [{"element": "Sn", "height_ang": -1.65, "neighbours_ang": "1 Au at 2.645, 1 Au at 2.860, 1 Au at 2.865, 2 Au at 2.874", "bader_charge_e": 0.64}, {"element": "Au", "height_ang": -1.44, "neighbours_ang": "1 Au at 2.751, 1 Sn at 2.808, 2 Sn at 2.874, 2 Sn at 2.907", "bader_charge_e": -0.69}, {"element": "Sn", "height_ang": -0.96, "neighbours_ang": "2 Au at 2.907, 2 Au at 2.960, 1 Sn at 3.245", "bader_charge_e": 0.51}, {"element": "Au", "height_ang": 0.96, "neighbours_ang": "1 Sn at 2.645, 1 Sn at 2.717, 1 Au at 2.719, 2 Sn at 2.767", "bader_charge_e": -0.66}, {"element": "Sn", "height_ang": 1.85, "neighbours_ang": "1 Au at 2.717, 2 Au at 2.912, 2 Au at 2.964, 1 Sn at 3.245", "bader_charge_e": 0.62}, {"element": "Au", "height_ang": 2.37, "neighbours_ang": "1 Au at 2.719, 1 Au at 2.738, 1 Sn at 2.851, 2 Sn at 2.876, 2 Sn at 2.912", "bader_charge_e": -0.57}], "cell_ang": [[4.354, 0.0, 0.0], [2.177, 6.757, 0.0], [0.0, -1.217, 22.423]], "atoms_ang": ["Au 4.354 2.326 0.724", "Sn 2.177 6.517 2.019", "Au 4.354 4.652 2.292", "Sn 2.177 2.788 2.546", "Au 2.177 0.222 3.829", "Sn 4.354 4.413 5.185", "Au 2.177 2.548 5.405", "Sn 4.354 0.683 5.669", "Au 2.177 4.874 6.997", "Sn 2.177 2.308 8.260", "Au 4.354 0.444 8.467", "Sn 4.354 5.336 8.949", "Au 2.177 2.770 10.864", "Sn 2.177 0.204 11.758", "Au 2.177 5.096 12.273", "Sn 4.354 3.232 12.508", "Au 4.354 0.666 13.716", "Sn 2.177 4.856 15.113", "Au 4.354 2.992 15.338", "Sn 2.177 1.127 15.556", "Au 4.354 5.318 16.926", "Sn 4.354 2.752 18.196", "Au 2.177 0.887 18.456", "Sn 4.354 -0.977 18.725", "Au 2.177 3.214 20.013", "Sn 2.177 0.648 21.333", "Au 2.177 5.540 21.584", "Sn 4.354 3.675 21.840"]}}, "free_path": {"highest_energy_mJ_per_m2": {"r2SCAN": 349, "PBEsol": 367, "RPBE": 265, "LDA": 400}, "agreement": "The methods agree on the sign. They span 135, or 39% of their mean size.", "its_share_of_the_vector": 0.35, "curve_r2SCAN": {"share_of_the_vector": [0.062, 0.125, 0.188, 0.25, 0.312, 0.35, 0.375, 0.438, 0.5, 0.562, 0.625, 0.688, 0.75, 0.812, 0.875, 0.938], "energy_mJ_per_m2": [38.6, 116, 217, 317, 345, 349, 346, 327, 310, 327, 346, 345, 317, 217, 116, 38.6], "restoring_stress_GPa": [2.31, 3.24, 4.17, 2.14, 0.48, -0.07, -0.4, -0.91, 0.0, 0.92, 0.38, -0.47, -1.79, -4.15, -3.24, -2.31], "expansion_along_the_normal_ang": [0.03, 0.07, 0.1, 0.08, 0.02, 0.02, 0.02, 0.02, 0.03, 0.03, 0.03, 0.02, 0.07, 0.11, 0.07, 0.03], "move_to_the_side_ang": [0.03, 0.03, -0.02, -0.72, -1.21, -1.4, -1.51, -1.71, -1.79, -1.71, -1.49, -1.19, -0.79, -0.03, 0.03, 0.03], "shortest_distance_across_the_plane_ang": ["Sn–Au 2.75", "Sn–Au 2.70", "Sn–Au 2.67", "Sn–Au 2.70", "Sn–Au 2.73", "Sn–Au 2.74", "Sn–Au 2.75", "Sn–Au 2.78", "Sn–Au 2.79", "Sn–Au 2.78", "Sn–Au 2.75", "Sn–Au 2.73", "Sn–Au 2.71", "Sn–Au 2.67", "Sn–Au 2.70", "Sn–Au 2.75"]}, "at_the_highest_point_r2SCAN": {"on_the_coarser_mesh_mJ_per_m2": 348, "nearest_inequivalent_atoms": [{"element": "Sn", "height_ang": -1.22, "neighbours_ang": "1 Au at 2.739, 2 Au at 2.751, 1 Au at 2.844, 1 Au at 2.960, 1 Sn at 3.377", "bader_charge_e": 0.68}, {"element": "Sn", "height_ang": -0.83, "neighbours_ang": "1 Au at 2.765, 2 Au at 2.839, 2 Au at 2.856, 1 Au at 3.413", "bader_charge_e": 0.66}, {"element": "Au", "height_ang": -0.77, "neighbours_ang": "2 Sn at 2.751, 2 Sn at 2.856, 1 Sn at 2.988, 1 Au at 3.052, 1 Au at 3.070, 1 Sn at 3.267", "bader_charge_e": -0.73}, {"element": "Au", "height_ang": 0.83, "neighbours_ang": "2 Sn at 2.737, 1 Sn at 2.765, 1 Au at 2.803, 2 Sn at 2.838", "bader_charge_e": -0.71}, {"element": "Sn", "height_ang": 2.0, "neighbours_ang": "1 Au at 2.736, 2 Au at 2.810, 2 Au at 2.882, 1 Au at 3.267, 1 Sn at 3.377", "bader_charge_e": 0.72}, {"element": "Au", "height_ang": 2.08, "neighbours_ang": "1 Au at 2.803, 2 Sn at 2.810, 1 Au at 2.853, 2 Sn at 2.907, 1 Sn at 3.002, 1 Au at 3.070, 1 Sn at 3.413", "bader_charge_e": -0.59}], "cell_ang": [[4.354, 0.0, 0.0], [2.177, 6.757, 0.0], [0.653, 0.183, 21.922]], "atoms_ang": ["Au 4.354 2.313 0.836", "Sn 2.177 6.506 2.135", "Au 4.354 4.650 2.389", "Sn 2.177 2.785 2.661", "Au 2.177 0.217 3.957", "Sn 4.354 4.407 5.261", "Au 2.177 2.539 5.529", "Sn 4.354 0.703 5.827", "Au 2.177 4.939 7.044", "Sn 2.177 2.288 8.361", "Au 4.354 0.668 8.815", "Sn 4.354 5.578 8.750", "Au 2.830 3.981 10.414", "Sn 2.830 1.507 11.581", "Au 2.830 6.489 11.665", "Sn 5.007 4.617 12.119", "Au 5.007 1.993 13.406", "Sn 2.830 6.214 14.655", "Au 5.007 4.365 14.943", "Sn 2.830 2.496 15.200", "Au 5.007 6.689 16.518", "Sn 5.007 4.123 17.801", "Au 2.830 2.266 18.069", "Sn 0.653 0.403 18.324", "Au 2.830 4.597 19.627", "Sn 2.830 2.030 20.935", "Au 0.653 0.168 21.190", "Sn 5.007 5.064 21.452"]}}, "perfect_crystal_r2SCAN": {"space_group": "P6_3/mmc (194)", "unstrained_cell_to_which_the_indices_refer": {"a_ang": 4.354, "b_ang": 4.354, "c_ang": 5.607, "alpha": 90.0, "beta": 90.0, "gamma": 120.0}, "bulk_modulus_at_fixed_shape_and_sites_GPa": 86, "atoms": [{"element": "Au", "neighbours_ang": "2 Au at 2.803, 6 Sn at 2.878", "bader_charge_e": -0.68}, {"element": "Sn", "neighbours_ang": "6 Au at 2.878", "bader_charge_e": 0.68}]}, "run_times": ["r²SCAN relaxation of the perfect crystal, in the DFT code (4 atoms): 34 s on 8 vCPUs (AMD EPYC).", "a search of paths of slip on the learned potential PET-MAD (16 atoms): 77 s on 16 vCPUs (AMD EPYC).", "r²SCAN single points of the perfect crystal, in the DFT code (28 atoms): 739 s on 8 vCPUs (Intel Xeon).", "r²SCAN relaxations and single points along a slip, in the DFT code, 25 runs (28 atoms): 280 to 1,398 s each on 16 vCPUs (AMD EPYC, AMD EPYC 9755, Intel Xeon, Intel Xeon 6975P-C).", "PBEsol search for the perfect crystal's volume, in the DFT code (4 atoms): 12 s on 8 vCPUs (AMD EPYC).", "PBEsol single points on r²SCAN's structures, in the DFT code (28 atoms): 971 s on 16 vCPUs (Intel Xeon).", "RPBE search for the perfect crystal's volume, in the DFT code (4 atoms): 20 s on 8 vCPUs (AMD EPYC).", "RPBE single points on r²SCAN's structures, in the DFT code (28 atoms): 314 s on 16 vCPUs (Intel Xeon 6975P-C).", "LDA search for the perfect crystal's volume, in the DFT code (4 atoms): 12 s on 8 vCPUs (AMD EPYC).", "LDA single points on r²SCAN's structures, in the DFT code (28 atoms): 492 s on 16 vCPUs (AMD EPYC)."]}